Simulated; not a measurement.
{"formula": "YGa4", "space_group": "P2_1/m", "property": "orbital make-up of the electronic states", "method": {"name": "r²SCAN, with Löwdin's projections of the states", "program": "our DFT code", "known_error": "In our tests on 61 crystals, our DFT code and VASP agreed within 0.05 eV on a centre and 1 point on a share nine times in ten, but another choice of orbitals often changes a share by 10 to 60% of itself, and typically moves a centre by 0.1 eV, or by 0.3 for an early metal's d and 0.7 for a metal's p."}, "notes": ["Our DFT code projects the states on free atoms' orbitals, made orthogonal by Löwdin's method, and our own script averages over energy, so counts and shares are approximate.", "A shell's centre is the mean energy of the middle 80% of its filled states, over all its element's atoms, and its marks are the means around their 10% and 90% points. Its count includes its share of the bonds, so a formally empty shell has one too.", "Energies are from the Fermi level, and states are counted down to −17 eV. A shell may have gaps between its marks, so its centre is a mean and needn't be a level. Weight in a distant band can pull a mark far out, and the centre too.", "Densities of states are of both spins, and are converged to about 5%, except beside narrow peaks and in dips. Those at the Fermi level are averaged over about 0.1 eV, so beside a steep edge they take in its tail.", "The rest of the states lies in shells that aren't named, such as most elements' outer s, or in no orbital, as between the atoms. Most metals' empty p shells aren't projected on, so their neighbours' counts and shares take in part of that weight.", "The d shell of Y is wide enough to take in part of the neighbours' states, so its weight in the filled states and at the Fermi level can be too high."], "caution": "The crystal's structure or ground state is in some doubt; see the notes after the results.", "structure": {"cell": {"a": 4.177, "b": 4.181, "c": 11.421, "beta": 100.54}, "sites": [["Y", "2e", 0.0776, 0.25, 0.1615], ["Ga", "2e", 0.3662, 0.25, 0.7364], ["Ga", "2e", 0.5059, 0.25, 0.949], ["Ga", "2e", 0.7443, 0.25, 0.3909], ["Ga", "2e", 0.7896, 0.25, 0.607]], "relaxed_in": "r²SCAN", "starting_structure": "a guess, made by putting other elements into another crystal's structure, and relaxing or resizing it with learned potentials"}, "values": {"filled_shells": {"Y 4d": {"electrons_per_atom": 2.1, "centre_eV": -2.28, "lower_mark_eV": -7.3, "upper_mark_eV": -0.3}, "Ga 4s": {"electrons_per_atom": 1.0, "centre_eV": -7.03, "lower_mark_eV": -10.3, "upper_mark_eV": -2.8}, "Ga 4p": {"electrons_per_atom": 2.2, "centre_eV": -3.59, "lower_mark_eV": -8.5, "upper_mark_eV": -1.0}}, "states_at_the_fermi_level_per_eV_per_atom": 0.23, "mean_states_per_eV_per_atom_in_ranges_from_the_fermi_level": {"−1.5 to 0 eV": 0.37, "−0.3 to 0 eV": 0.27, "0 to 0.3 eV": 0.22, "0 to 1.5 eV": 0.3}, "shares_at_the_fermi_level_percent": {"Ga 4p": 48, "Y 4d": 42, "Ga 4s": 7, "the rest": 3}, "states_at_the_fermi_level_per_eV_per_atom_of_its_element": {"Y 4d": 0.5, "Ga 4s": 0.021, "Ga 4p": 0.14}}, "ground_state": {"method": "r²SCAN", "program": "our DFT code", "energy_above_hull_meV_per_atom": 2, "magnetic_order": "none"}, "notes_on_the_results": {"notes": ["Within 1.5 eV of the Fermi level the density of states, per eV and atom and averaged over about 0.1 eV, is highest (0.62) at +1.30 eV. Within 1.5 eV of the Fermi level it is lowest (0.096) at +0.55 eV.", "The remaining notes are on the crystal's structure and ground state.", "Learned potentials relaxed some other structures of this formula and put them higher, and DFT didn't calculate them, so one may still be lower."]}, "run_times": {"this_property": ["Our DFT code, r²SCAN single point with density of states (10 atoms, 324 k-points, 1,536-point k-mesh for the density of states): 60 s on 16 vCPUs (Intel Xeon)."]}}